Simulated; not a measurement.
{"formula": "Ac2Mn2O3Se2", "space_group": "I4/mmm", "property": "orbital make-up of the electronic states", "method": {"name": "r²SCAN, with Löwdin's projections of the states", "program": "our DFT code", "known_error": "In our tests on 61 crystals, our DFT code and VASP agreed within 0.05 eV on a centre and 1 point on a share nine times in ten, but another choice of orbitals often changes a share by 10 to 60% of itself, and typically moves a centre by 0.1 eV, or by 0.3 for an early metal's d and 0.7 for a metal's p."}, "notes": ["Our DFT code projects the states on free atoms' orbitals, made orthogonal by Löwdin's method, and our own script averages over energy, so counts and shares are approximate.", "A shell's centre is the mean energy of the middle 80% of its filled states, over all its element's atoms, and its marks are the means around their 10% and 90% points. Its count includes its share of the bonds, so a formally empty shell has one too.", "What a shell has below the lowest energy that is counted, as in the 2s bands of N, O and F, is left out, so its count can be short.", "Energies are from the valence-band top, and states are counted down to −12 eV. A shell may have gaps between its marks, so its centre is a mean and needn't be a level. Weight in a distant band can pull a mark far out, and the centre too.", "The shares of the highest filled and the lowest empty state are means over any states that are degenerate with them. Those within 0.3 eV can differ, since a flatter band nearby can outweigh that state.", "The rest of the states lies in shells that aren't named, such as most elements' outer s, or in no orbital, as between the atoms. Most metals' empty p shells aren't projected on, so their neighbours' counts and shares take in part of that weight.", "The d shell of Ac is wide enough to take in part of the neighbours' states, so its weight in the filled states can be too high.", "The f shell of Ac is empty in the free atom, so its count is mixed in from other states, and its weight in the filled states depends much on the projection.", "r²SCAN puts the empty f levels of Ac too low, so their share of the lowest empty states can be too high.", "These states are calculated without spin–orbit coupling, which would split Se 4p.", "The remaining notes are on the crystal's structure and ground state.", "r²SCAN can choose the wrong magnetic order, or give one to a crystal that really has none."], "caution": "The crystal's structure or ground state is in some doubt; see the notes after the results.", "structure": {"cell": {"a": 4.189, "c": 19.554}, "sites": [["Mn", "4c", 0, 0.5, 0], ["Ac", "4e", 0, 0, 0.1837], ["O", "2a", 0, 0, 0], ["O", "4d", 0, 0.5, 0.25], ["Se", "4e", 0, 0, 0.4047]], "relaxed_in": "r²SCAN", "starting_structure": "a guess, made by putting other elements into another crystal's structure, and relaxing or resizing it with learned potentials"}, "values": {"filled_shells": {"Mn 3d": {"electrons_per_atom": 5.3, "centre_eV": -3.06, "lower_mark_eV": -4.9, "upper_mark_eV": -1.1}, "Ac 6d": {"electrons_per_atom": 1.2, "centre_eV": -3.51, "lower_mark_eV": -4.5, "upper_mark_eV": -2.2}, "Ac 5f": {"electrons_per_atom": 0.4, "centre_eV": -2.9, "lower_mark_eV": -4.2, "upper_mark_eV": -1.6}, "O 2p": {"electrons_per_atom": 4.8, "centre_eV": -3.47, "lower_mark_eV": -5.5, "upper_mark_eV": -2.0}, "Se 4p": {"electrons_per_atom": 4.8, "centre_eV": -2.89, "lower_mark_eV": -4.8, "upper_mark_eV": -1.1}}, "shares_within_0.3_eV_of_the_valence_band_top_percent": {"Mn 3d": 42, "Se 4p": 26, "O 2p": 20, "Ac 6d": 4, "Ac 5f": 1, "the rest": 6}, "shares_within_0.3_eV_of_the_conduction_band_bottom_percent": {"Mn 3d": 68, "Ac 6d": 10, "Ac 5f": 4, "Se 4p": 2, "O 2p": 1, "the rest": 15}, "shares_of_the_highest_filled_state_percent": {"Mn 3d": 40, "Se 4p": 27, "O 2p": 20, "Ac 6d": 5, "Ac 5f": 2, "the rest": 6}, "shares_of_the_lowest_empty_state_percent": {"Mn 3d": 58, "Ac 6d": 17, "Ac 5f": 6, "Se 4p": 1, "the rest": 18}}, "ground_state": {"method": "r²SCAN", "program": "our DFT code", "energy_above_hull_meV_per_atom": 0, "magnetic_order": "antiferromagnetic"}, "notes_on_the_results": {"notes": ["The remaining notes are on the crystal's structure and ground state.", "Without a U, the gap in r²SCAN of a compound with moments on an open d shell can be several times too narrow."]}, "run_times": {"this_property": ["Our DFT code, r²SCAN single point with density of states (18 atoms, 108 k-points, 507-point k-mesh for the density of states, spin-polarised): 22 s on 16 vCPUs (AMD EPYC)."]}}